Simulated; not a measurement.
{"property": "local vibrational modes of a defect", "host": "bixbyite Y₂O₃", "formula": "Y2O3", "defect": "F on a site of O paired with N on a site of O", "symbol": "F_O–N_O", "charge": "0", "space_group_of_the_host": "Ia-3", "series": ["Local modes of N on a site of O paired with another defect, in bixbyite Y₂O₃", "Local modes of F_O–N_O in bixbyite Y₂O₃, by charge", "Local modes of F_O–N_O(0) across hosts"], "method": "Every value is calculated by DFT, and not measured, in the plane-wave PAW program VASP 6.6.1, and is in the meta-GGA r²SCAN unless it's under another method's name. The cell has 80 sites, on the lattice of r²SCAN in our DFT code, with one mean-value k-point, a cutoff of 500 eV and the PAW files F_GW_new, N_GW_new, O_GW_new and Y_sv. Each run began with a rough one in PBEsol. The form and spin that it starts from were the lowest at this charge in HSE06, in a search of many sites, shapes and spins in our DFT code, on an earlier build, in which this charge is stable for some Fermi levels. That leaves out states whose carrier spreads into the host's bands. Such a search misses a lower form in about 4% of cases. r²SCAN relaxed that start, and moved each light atom (N#2 and F#1) by ±0.02 Å along three axes. The other force constants began as the perfect supercell's in r²SCAN, with guessed springs for new bonds. Those that a local mode needs were then calculated, by further moves along it, until at least 95% of it lay along calculated moves. That analysis is by our own code. To compare methods, the screened hybrid HSE06 and the GGAs PBEsol and RPBE were each set to relax the defect in that cell, and to move it there along the highest of those modes, up to three (only the highest of a degenerate set), allowing for a small change in their shape. All keep that one lattice. Each method's own would change its values. There is no dispersion term, spin–orbit coupling, temperature or zero-point expansion of the lattice.", "lab_check": "For modes of heavier atoms, r²SCAN passed a check against 45 measured lines in semiconductors, with none in an oxide. It found no mode for one. Its harmonic values of the rest were 2.0% off on average and 9% at worst, and its changes between defects in one host were 8% off, with the right sign in 269 of the 270 that were over 3%. HSE06 was about 2% off, and PBEsol and RPBE 3 to 4% too low. Over both H and heavier atoms, 45 isotope shifts were 4.6% off. Most of the measured lines were read in abstracts, reviews and tables, and no mode in a gap of the host's bands was among them.", "known_error": "In 95 defects in oxides, nitrides and other crystals with wide gaps, a cell of about twice this size changed local modes by 0.5% on average and 2.6% at most, but for one that relaxed otherwise. A 2×2×2 k-mesh changed those of about 120 defects by 0.2% on average and 3% at most. Harder PAW files at 950 eV changed 115 defects' modes by 0.5% on average and 7% at most. Moving every atom changed three defects' by at most 0.2%. A mode near a band's edge can count as local in one cell and not in another, and one can be missed if it's weakly localised, above all in a gap, or if it lies mostly on a displaced neighbour. Under 1,000 cm⁻¹ HSE06's values, which come from its forces, are now and then rough. ", "definitions": "A local mode here lies outside the perfect crystal's phonon bands (over 1% above their top, or in a gap and 2.5% clear of them), and has at least 30% of its kinetic energy on the light atoms and their neighbours. The defect's other atoms may have modes of their own, which are given apart, and only where they were calculated and lie over 2% above the bands. The point group is that of the atoms within about 3 Å of the defect, to 0.05 Å. Modes that it makes degenerate are given as one, at their mean, since the cell's shape and its k-points can split them, and can lower the point group too. Wavenumbers are harmonic unless they're called anharmonic, and are for each element's commonest isotope. Whether a mode shows in infrared absorption or Raman scattering isn't calculated. A light atom's force constants and own wavenumbers are with every other atom held, along its three principal axes, and aren't lines of a spectrum. Its quartiles are those of the wavenumbers among which its kinetic energy along that axis is shared once all atoms move. Inside the host's bands these are rough, since they rest mostly on the perfect crystal's force constants, and are no sharp lines. A small v is a vacancy.", "structure_in_r²SCAN": {"shape": "One F lies on a 4-fold site of O, with 4 Y at 2.31 to 2.51 Å, 4 O at 2.88 to 2.98 Å and 1 N at 2.98 Å. One N lies on a 4-fold site of O, with 4 Y at 2.20 to 2.27 Å. Those two atoms are 2.98 Å apart.", "point_group": "C1", "atoms_Å": {"F#1": "0.000 0.000 0.000", "N#2": "2.946 0.456 -0.132", "Y#3": "1.463 1.561 -1.322", "Y#4": "4.348 -1.103 -0.955", "Y#5": "1.841 -0.791 1.390", "Y#6": "4.341 1.510 1.308", "Y#7": "-0.986 -1.183 -1.724", "Y#8": "-0.958 1.614 1.432", "O#9": "0.460 0.486 2.797"}, "largest_force_left_eV/Å": 0.003}, "electrons_in_r²SCAN": {"net_spin_μB": 0, "least_gap_within_one_spin_at_the_k_point_eV": 3.87, "energies_of_other_net_spins_above_it_unrelaxed_eV": {"2 μB": 4.09}}, "top_of_the_host's_phonon_bands_in_r²SCAN": "619 cm⁻¹, from the force constants of a perfect cell of 160 sites. Those lack the long-range field of the longest longitudinal optical waves, which may lie higher, or in a gap. Without that field a gap among the optical bands can also close, and a mode in it then isn't listed.", "local_modes": [{"r²SCAN_wavenumber_cm⁻¹": 653, "degeneracy": 1, "lies": "6% above the host's phonon bands, but so near them that the longest longitudinal optical waves, which the cell lacks, may reach it", "shares_of_its_kinetic_energy": {"N#2": 0.67, "Y#3": 0.02}, "moves_for_a_longest_of_1": {"F#1": "-0.03 -0.04 0.03", "N#2": "0.70 -0.49 0.52", "Y#3": "-0.06 0.03 -0.03", "O#9": "0.06 -0.04 0.00"}, "changes_of_bonds_with_those_moves": {"N#2–Y#3": 1.07, "N#2–Y#4": -0.6, "N#2–Y#5": -0.28, "N#2–Y#6": -0.55}, "direction_of_N#2's_move": "9° from a ⟨111⟩ direction", "isotopes_in_r²SCAN": [{"change": "¹⁵N in place of ¹⁴N at N#2", "wavenumber_cm⁻¹": 639, "shift_cm⁻¹": -14.2}], "by_method_cm⁻¹": {"r²SCAN": 653, "HSE06": 652, "PBEsol": 629, "RPBE": 645, "r²SCAN with harder PAW files at 950 eV": 654}, "methods'_range_as_%_of_their_mean": 3.8}], "light_atoms_in_r²SCAN": [{"atom": "N#2", "neighbours_Å": {"Y#3": 2.199, "Y#4": 2.252, "Y#5": 2.257, "Y#6": 2.265}, "principal_axes": [{"axis": "-0.71 0.49 -0.51", "force_constant_eV/Å²": 18.3, "own_wavenumber_cm⁻¹": 596, "quartiles_cm⁻¹": [520, 650, 650]}, {"axis": "0.66 0.20 -0.72", "force_constant_eV/Å²": 11.7, "own_wavenumber_cm⁻¹": 476, "quartiles_cm⁻¹": [410, 450, 570]}, {"axis": "0.26 0.85 0.47", "force_constant_eV/Å²": 11.2, "own_wavenumber_cm⁻¹": 466, "quartiles_cm⁻¹": [400, 440, 540]}]}, {"atom": "F#1", "neighbours_Å": {"Y#7": 2.312, "Y#8": 2.361, "Y#5": 2.438, "Y#3": 2.515, "O#9": 2.876}, "principal_axes": [{"axis": "-0.26 -0.53 -0.81", "force_constant_eV/Å²": 9.18, "own_wavenumber_cm⁻¹": 362, "quartiles_cm⁻¹": [320, 350, 390]}, {"axis": "-0.96 0.05 0.27", "force_constant_eV/Å²": 4.83, "own_wavenumber_cm⁻¹": 263, "quartiles_cm⁻¹": [230, 250, 250]}, {"axis": "0.10 -0.84 0.53", "force_constant_eV/Å²": 3.59, "own_wavenumber_cm⁻¹": 227, "quartiles_cm⁻¹": [210, 210, 210]}]}], "bonds_by_method_Å": {"mean from N#2 to Y#3, Y#4, Y#5 and Y#6": {"r²SCAN": 2.243, "HSE06": 2.241, "PBEsol": 2.241, "RPBE": 2.24, "r²SCAN with harder PAW files at 950 eV": 2.244}, "mean from F#1 to Y#7 and Y#8": {"r²SCAN": 2.337, "HSE06": 2.341, "PBEsol": 2.342, "RPBE": 2.342, "r²SCAN with harder PAW files at 950 eV": 2.339}}, "host_crystal": {"primitive_cell_Å": ["5.3045 5.3045 5.3045", "5.3045 -5.3045 -5.3045", "-5.3045 5.3045 -5.3045"], "supercell_matrices": {"80 sites": [[1, 0, 1], [0, 1, 1], [-1, -1, 0]]}}, "run_times": ["r²SCAN relaxation, force constants and local modes, in VASP, in the small cell (80 atoms): 1,880 s on 16 vCPUs (AMD EPYC).", "HSE06 relaxation and displacements, in VASP, in the small cell (80 atoms): 2,543 s on 32 vCPUs (AMD EPYC).", "PBEsol relaxation and displacements, in VASP, in the small cell (80 atoms): 322 s on 16 vCPUs (AMD EPYC).", "RPBE relaxation and displacements, in VASP, in the small cell (80 atoms): 1,704 s on 16 vCPUs (AMD EPYC).", "r²SCAN relaxation and displacements, in VASP, in the small cell, with harder PAW files at 950 eV (80 atoms): 2,824 s on 16 vCPUs (AMD EPYC).", "r²SCAN single point at another spin, in VASP, in the small cell (80 atoms): 360 s on 16 vCPUs (Intel Xeon)."]}